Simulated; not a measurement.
{"series": "Core-level shifts of Sn in wurtzite GaN", "what_changes": "its site, its partner and the charge", "about": "These values are gathered from the members' own records, and the series may have further members that aren't given here. A pair of members is compared in the methods that have both. The methods disagree on it if two put it in opposite orders, each by more than any stated margin, and it's otherwise too close to tell if one is within that margin. Signs are counted likewise. A percentage is null where the mean size is within the margin. Agreement between methods doesn't show that they're right.", "quantities": [{"quantity": "its Sn 3d shift, against the line of Sn_Ga(+1) in the same crystal, in eV", "methods_and_checks": ["Each is a ΔSCF shift in VASP, with a whole core hole, on r²SCAN's structure in a cell of 156 sites, and is positive for a higher binding energy. A small v is a vacancy. This method missed its lab check: r²SCAN's shifts of hosts' atoms were a mean 56% off those measured for the same bonds at surfaces, at interfaces and in films, mostly too large at charged defects and too small at neutral ones, and its shifts of guests were 89% off. That of Si–H in silicon had the wrong sign, and no metal's line was checked."], "members": [{"member": "Al_Ga–Sn_Ga(+1)", "note": "The Sn has 4 N at 2.04 to 2.05 Å.", "r²SCAN": 0.01, "HSE06": 0.0, "PBEsol": 0.01}, {"member": "B_Ga–Sn_Ga(+1)", "note": "The Sn has 4 N at 2.04 to 2.08 Å.", "r²SCAN": 0.0, "HSE06": 0.0, "PBEsol": 0.0}, {"member": "Be_Ga–Sn_Ga(0)", "note": "The Sn has 4 N at 2.03 to 2.08 Å.", "r²SCAN": -0.48, "HSE06": -0.5, "PBEsol": -0.47}, {"member": "Ca_Ga–Sn_Ga(0)", "note": "The Sn has 4 N at 2.00 to 2.06 Å.", "r²SCAN": -0.49, "HSE06": -0.49, "PBEsol": -0.48}, {"member": "Cd_Ga–Sn_Ga(0)", "note": "The Sn has 4 N at 2.01 to 2.05 Å.", "r²SCAN": -0.5, "HSE06": -0.5, "PBEsol": -0.49}, {"member": "F_N–Sn_Ga(+1)", "note": "The Sn has 3 N at 2.12 Å and 1 F at 2.75 Å.", "r²SCAN": -1.12, "HSE06": -1.13, "PBEsol": -1.04}, {"member": "In_Ga–Sn_Ga(+1)", "note": "The Sn has 4 N at 2.04 to 2.05 Å.", "r²SCAN": -0.04, "HSE06": -0.04, "PBEsol": -0.04}, {"member": "Li_Ga–Sn_Ga(-1)", "note": "The Sn has 4 N at 1.99 to 2.09 Å.", "r²SCAN": -0.95, "HSE06": -0.96, "PBEsol": -0.93}, {"member": "Mg_Ga–Sn_Ga(0)", "note": "The Sn has 4 N at 2.01 to 2.07 Å.", "r²SCAN": -0.48, "HSE06": -0.48, "PBEsol": -0.46}, {"member": "O_N–Sn_Ga(0)", "note": "The Sn has 3 N at 2.14 Å and 1 O at 2.70 Å.", "r²SCAN": -1.72, "HSE06": -1.74, "PBEsol": -1.63}, {"member": "Sc_Ga–Sn_Ga(+1)", "note": "The Sn has 4 N at 2.03 to 2.05 Å.", "r²SCAN": -0.04, "HSE06": -0.03, "PBEsol": -0.03}, {"member": "Sn_Ga–F_i(0)", "note": "The Sn has 1 F at 2.04 Å and 4 N at 2.06 to 2.10 Å.", "r²SCAN": -0.61, "HSE06": -0.62, "PBEsol": -0.61}, {"member": "Sn_Ga–H_i(0)", "note": "The Sn has 1 H at 1.82 Å and 4 N at 2.08 to 2.11 Å.", "r²SCAN": -0.96, "HSE06": -0.97, "PBEsol": -0.95}, {"member": "Sn_Ga–N_i(0)", "note": "The Sn has 5 N at 2.08 to 2.25 Å.", "r²SCAN": -0.85, "HSE06": -0.83, "PBEsol": -0.84}, {"member": "Sn_Ga–Zn_Ga(0)", "note": "The Sn has 4 N at 2.02 to 2.05 Å.", "r²SCAN": -0.49, "HSE06": -0.5, "PBEsol": -0.48}, {"member": "Sn_Ga–v_Ga(-2)", "note": "The Sn has 4 N at 1.96 to 2.13 Å.", "r²SCAN": -1.41, "HSE06": -1.42, "PBEsol": -1.38}, {"member": "Sn_Ga–v_N(+2)", "note": "The Sn has 3 N at 2.10 to 2.11 Å.", "r²SCAN": -0.02, "HSE06": 0.0, "PBEsol": -0.02}, {"member": "Sn_Ga–v_N(0)", "note": "The Sn has 3 N at 2.11 to 2.17 Å.", "r²SCAN": -1.26, "HSE06": -1.27, "PBEsol": -1.23}], "agreement": {"margin": 0.1, "all methods": {"on_each_member's_sign": {"agree": 13, "disagree": 0, "too_close_to_tell": 5}, "on_each_pair's_order": {"agree": 130, "disagree": 0, "too_close_to_tell": 23}}, "HSE06 against r²SCAN": {"on_each_member's_sign": {"agree": 13, "disagree": 0, "too_close_to_tell": 5}, "on_each_pair's_order": {"agree": 131, "disagree": 0, "too_close_to_tell": 22}, "mean_difference": -0.00389, "mean_absolute_difference_as_percent_of_the_mean_size": 1.5, "mean_absolute_difference_in_changes_between_members_as_percent_of_their_mean_size": 2.0}, "PBEsol against r²SCAN": {"on_each_member's_sign": {"agree": 13, "disagree": 0, "too_close_to_tell": 5}, "on_each_pair's_order": {"agree": 130, "disagree": 0, "too_close_to_tell": 23}, "mean_difference": 0.0189, "mean_absolute_difference_as_percent_of_the_mean_size": 3.0, "mean_absolute_difference_in_changes_between_members_as_percent_of_their_mean_size": 4.0}}}]}